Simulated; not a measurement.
{"formula": "La15GdO24", "space_group": "C2", "property": "magnetic ground state among collinear orders", "method": {"name": "r²SCAN", "program": "dft", "known_error": "On compounds whose moments are Gd's in our tests, it told rightly whether a magnet has a net moment or is an antiferromagnet in 74 of 88, and gave a net moment to 14 of the 68 antiferromagnets. Its competing phases and elements may have used one too. Put on one zero, their energies agreed within 0.13 meV per atom in nine of ten, but about one magnetic run in fifty ended in another state."}, "notes": ["The moments are spins alone, and a site's is that within a sphere whose radius is about 0.4 of its atom's shortest bond.", "The gap in r²SCAN is typically 20 to 30% too narrow, by our tests."], "caution": "Some of these results are doubtful; see the notes after them.", "structure": {"cell": {"a": 16.01, "b": 11.339, "c": 11.338, "beta": 134.86}, "sites": [["La", "2a", 0, 0.0005, 0], ["La", "2a", 0, 0.5, 0], ["La", "2b", 0, 0.5573, 0.5], ["La", "4c", 0.0006, 0.2776, 0.7494], ["La", "4c", 0.0019, 0.7813, 0.7497], ["La", "4c", 0.2198, 0.0301, 0.4716], ["La", "4c", 0.2222, 0.5286, 0.973], ["La", "4c", 0.2493, 0.2775, 0.7768], ["La", "4c", 0.2484, 0.7808, 0.7193], ["Gd", "2b", 0, 0.0606, 0.5], ["O", "4c", 0.0974, 0.9126, 0.4916], ["O", "4c", 0.1025, 0.1506, 0.2134], ["O", "4c", 0.1024, 0.4068, 0.7128], ["O", "4c", 0.1022, 0.6507, 0.9911], ["O", "4c", 0.1256, 0.1346, 0.769], ["O", "4c", 0.129, 0.4184, 0.2776], ["O", "4c", 0.1282, 0.6415, 0.4794], ["O", "4c", 0.1289, 0.9182, 0.9823], ["O", "4c", 0.1348, 0.1758, 0.5162], ["O", "4c", 0.1394, 0.3799, 0.0175], ["O", "4c", 0.1405, 0.6762, 0.7617], ["O", "4c", 0.14, 0.8804, 0.2638]], "relaxed_in": "r²SCAN", "starting_structure": "a guess, made by putting other elements into another crystal's structure, and relaxing or resizing it with learned potentials"}, "values": {"magnetic_order": "ferromagnetic", "kind_of_order_is_decided_in_this_method": false, "net_moment_μB_per_formula_unit": 7.0, "magnetisation_T": 0.11, "site_moments_μB": {"Gd": 6.87}}, "ground_state": {"method": "r²SCAN", "program": "dft", "energy_above_hull_meV_per_atom": 5}, "notes_on_the_results": {"notes": ["The magnetic order is undecided, since the lowest states are too close to rank with confidence. One of them has opposed spins and no net moment, and the values are for another. The spins lie 9.8 Å or more apart and hardly couple, so they would be paramagnetic at all but the lowest temperatures.", "This is the lowest state found from five collinear starts. With the full k-points, and relaxed only where that promised a gain, the best other state, in which the share of Gd–Gd pairs that are opposed is none at 9.81 Å and all at 9.84 Å, lies within 0.1 meV per Gd of it."]}}